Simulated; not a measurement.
{"series": "Adsorption of the hydrogen halides on fluorinated bixbyite In₂O₃(111), with 3.4 bridging F per nm², beyond DFT", "what_changes": "the halogen", "about": "These values are gathered from the members' own records, and the series may have further members that aren't given here. A pair of members is compared in the methods that have both. The methods disagree on it if two put it in opposite orders, each by more than any stated margin, and it's otherwise too close to tell if one is within that margin. Signs are counted likewise. A percentage is null where the mean size is within the margin. Agreement between methods doesn't show that they're right.", "quantities": [{"quantity": "adsorption energy, in eV", "methods_and_checks": ["Plane-wave PAW DFT, with one adsorbate in a periodic slab's cell. A learned potential proposed the poses, r²SCAN+rVV10 relaxed the best, and the other functionals took its lowest structure, which they relaxed again on metals and left as it was elsewhere, so another form may be lower in them. Each value is for the lowest structure found in which the adsorbate stays whole, counted from the clean slab and the free adsorbate, and is negative for binding. A member that reacted in every start, or in effect in its lowest structure, is missing. Reactions weren't searched for and no barrier was calculated, so a member with no remark on a lower product may be only metastable too. Members can also differ in their cell, as each one's coverage shows, and unlike surfaces in their slab's thickness and in how fully they're ended. The methods beyond DFT are single points on r²SCAN+rVV10's structures. The RPA takes the whole slab and PBEsol's orbitals, and rSE adds renormalised single excitations. A CCSD(T)-corrected value is RPA+rSE's on the slab, or failing that r²SCAN+rVV10's, plus CCSD(T)'s difference from it on a capped cluster."], "members": [{"member": "HF", "note": "0.6 per nm²; F bonded to the surface's In at 2.11 Å, hydrogen-bonded, with 1 F–H bond much stretched, with 1 In–F bond of the slab opened; the search also met a lower product of a reaction, at -1.22 eV in r²SCAN+rVV10; in r²SCAN+rVV10 its class is unchecked against measurements; its own record has a doubt; in RPA+rSE its class is unchecked against measurements", "RPA+rSE": -0.97, "RPA": -0.95, "r²SCAN+rVV10": -1.16, "rev-vdW-DF2": -0.93, "RPBE-D3": -0.73, "HSE06-D3": -1.09, "ωB97M-V": -1.04}, {"member": "HCl", "note": "0.6 per nm²; Cl partly bonded to the surface's In at 3.08 Å; the search also met a lower product of a reaction, at -1.78 eV in r²SCAN+rVV10; in r²SCAN+rVV10 its class is unchecked against measurements; in RPA+rSE its class is unchecked against measurements", "RPA+rSE": -0.21, "RPA": -0.12, "r²SCAN+rVV10": -0.25, "rev-vdW-DF2": -0.17, "RPBE-D3": -0.1, "HSE06-D3": -0.22, "ωB97M-V": -0.23}], "agreement": {"margin": 0.05, "all methods": {"on_each_member's_sign": {"agree": 2, "disagree": 0}, "on_each_pair's_order": {"agree": 1, "disagree": 0}}, "RPA against RPA+rSE": {"on_each_member's_sign": {"agree": 2, "disagree": 0}, "on_each_pair's_order": {"agree": 1, "disagree": 0}, "mean_difference": 0.055, "mean_absolute_difference_as_percent_of_the_mean_size": 9.3, "mean_absolute_difference_in_changes_between_members_as_percent_of_their_mean_size": 9.2}, "r²SCAN+rVV10 against RPA+rSE": {"on_each_member's_sign": {"agree": 2, "disagree": 0}, "on_each_pair's_order": {"agree": 1, "disagree": 0}, "mean_difference": -0.115, "mean_absolute_difference_as_percent_of_the_mean_size": 19.5, "mean_absolute_difference_in_changes_between_members_as_percent_of_their_mean_size": 19.7}, "rev-vdW-DF2 against RPA+rSE": {"on_each_member's_sign": {"agree": 2, "disagree": 0}, "on_each_pair's_order": {"agree": 1, "disagree": 0}, "mean_difference": 0.04, "mean_absolute_difference_as_percent_of_the_mean_size": 6.8, "mean_absolute_difference_in_changes_between_members_as_percent_of_their_mean_size": 0.0}, "RPBE-D3 against RPA+rSE": {"on_each_member's_sign": {"agree": 2, "disagree": 0}, "on_each_pair's_order": {"agree": 1, "disagree": 0}, "mean_difference": 0.175, "mean_absolute_difference_as_percent_of_the_mean_size": 29.7, "mean_absolute_difference_in_changes_between_members_as_percent_of_their_mean_size": 17.1}, "HSE06-D3 against RPA+rSE": {"on_each_member's_sign": {"agree": 2, "disagree": 0}, "on_each_pair's_order": {"agree": 1, "disagree": 0}, "mean_difference": -0.065, "mean_absolute_difference_as_percent_of_the_mean_size": 11.0, "mean_absolute_difference_in_changes_between_members_as_percent_of_their_mean_size": 14.5}, "ωB97M-V against RPA+rSE": {"on_each_member's_sign": {"agree": 2, "disagree": 0}, "on_each_pair's_order": {"agree": 1, "disagree": 0}, "mean_difference": -0.045, "mean_absolute_difference_as_percent_of_the_mean_size": 7.6, "mean_absolute_difference_in_changes_between_members_as_percent_of_their_mean_size": 6.6}}}]}